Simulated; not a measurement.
{"formula": "La5Mg8Si8", "space_group": "C2/m", "property": "orbital make-up of the electronic states", "method": {"name": "r²SCAN, with Löwdin's projections of the states", "program": "our DFT code", "known_error": "In our tests on 61 crystals, our DFT code and VASP agreed within 0.05 eV on a centre and 1 point on a share nine times in ten, but another choice of orbitals often changes a share by 10 to 60% of itself, and typically moves a centre by 0.1 eV, or by 0.3 for an early metal's d and 0.7 for a metal's p."}, "notes": ["Our DFT code projects the states on free atoms' orbitals, made orthogonal by Löwdin's method, and our own script averages over energy, so counts and shares are approximate.", "A shell's centre is the mean energy of the middle 80% of its filled states, over all its element's atoms, and its marks are the means around their 10% and 90% points. Its count includes its share of the bonds, so a formally empty shell has one too.", "Energies are from the Fermi level, and states are counted down to −12 eV, or −17 for La 5d and Si 3p. A shell may have gaps between its marks, so its centre is a mean and needn't be a level. Weight in a distant band can pull a mark far out, and the centre too.", "Densities of states are of both spins, and are converged to about 5%, except beside narrow peaks and in dips. Those at the Fermi level are averaged over about 0.1 eV, so beside a steep edge they take in its tail.", "The rest of the states lies in shells that aren't named, such as most elements' outer s, or in no orbital, as between the atoms. Most metals' empty p shells aren't projected on, so their neighbours' counts and shares take in part of that weight.", "The d shell of La is wide enough to take in part of the neighbours' states, so its weight in the filled states and at the Fermi level can be too high.", "The f shell of La is empty in the free atom, so its count is mixed in from other states, and its weight in the filled states and at the Fermi level depends much on the projection."], "structure": {"cell": {"a": 16.628, "b": 4.531, "c": 13.281, "beta": 92.49}, "sites": [["La", "2a", 0, 0, 0], ["La", "4i", 0.3963, 0, 0.2484], ["La", "4i", 0.4028, 0, 0.5641], ["Mg", "4i", 0.0765, 0, 0.2518], ["Mg", "4i", 0.1985, 0, 0.5681], ["Mg", "4i", 0.2827, 0, 0.7704], ["Mg", "4i", 0.3191, 0, 0.9945], ["Si", "4i", 0.0333, 0, 0.5829], ["Si", "4i", 0.163, 0, 0.8929], ["Si", "4i", 0.2266, 0, 0.3643], ["Si", "4i", 0.4358, 0, 0.8467]], "relaxed_in": "r²SCAN", "starting_structure": "a guess, made by putting other elements into a known structure and scaling its cell"}, "values": {"filled_shells": {"La 5d": {"electrons_per_atom": 2.3, "centre_eV": -2.65, "lower_mark_eV": -6.9, "upper_mark_eV": -1.0}, "La 4f": {"electrons_per_atom": 0.2, "centre_eV": -1.76, "lower_mark_eV": -4.4, "upper_mark_eV": -0.6}, "Si 3p": {"electrons_per_atom": 3.7, "centre_eV": -2.36, "lower_mark_eV": -4.2, "upper_mark_eV": -1.2}}, "states_at_the_fermi_level_per_eV_per_atom": 0.25, "mean_states_per_eV_per_atom_in_ranges_from_the_fermi_level": {"−1.5 to 0 eV": 0.31, "−0.3 to 0 eV": 0.11, "0 to 0.3 eV": 0.42, "0 to 1.5 eV": 0.63}, "shares_at_the_fermi_level_percent": {"La 5d": 64, "Si 3p": 14, "La 4f": 5, "the rest": 18}, "states_at_the_fermi_level_per_eV_per_atom_of_its_element": {"La 5d": 0.69, "La 4f": 0.048, "Si 3p": 0.09}}, "ground_state": {"method": "r²SCAN", "program": "our DFT code", "energy_above_hull_meV_per_atom": 13, "magnetic_order": "none"}, "notes_on_the_results": {"notes": ["Within 1.5 eV of the Fermi level the density of states, per eV and atom and averaged over about 0.1 eV, is highest (1.17) at the upper end of that range. Within 1.5 eV of the Fermi level it is lowest (0.058) at −0.25 eV."]}, "run_times": {"this_property": ["Our DFT code, r²SCAN single point with density of states (21 atoms, 192 k-points, 1,125-point k-mesh for the density of states): 1.9 min on 16 vCPUs (AMD EPYC)."]}}